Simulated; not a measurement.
{"series": "Nb clusters on Cu(100)", "what_changes": "the number of atoms", "about": "These values are gathered from the members' own records, and the series may have further members that aren't given here. A pair of members is compared in the methods that have both. The methods disagree on it if two put it in opposite orders, each by more than any stated margin, and it's otherwise too close to tell if one is within that margin. Signs are counted likewise. A percentage is null where the mean size is within the margin. Agreement between methods doesn't show that they're right.", "quantities": [{"quantity": "binding of the last atom, against a lone adatom, in eV", "methods_and_checks": ["Slab DFT in our DFT code, on the lowest flat and heaped clusters that a search with learned potentials and DFT found. Each semilocal method relaxed those, and any hybrid's or VASP's values are single points. A positive binding is a gain. One that breaks or much stretches a bond of the slab counts as reacted, and is used only where no other was found, or where most clusters react. A cluster is heaped if an atom sits on top of others, or stands over 1.2 Å above one and clearly further from the slab, so an upright one counts. Any other is called flat, and can be tilted, puckered or even three-dimensional. Either may be a saddle. This method missed our own marks against measurements. In r²SCAN+rVV10, dimers' binding on metals had a median error of 47% (0.09 eV; always guessing the measured median gives 34%), too strong in 6 of 14, with the right sign in 10 of 11 changes over 0.1 eV. Lone atoms' binding, nearly all on metals, had a median error of 26% (0.53 eV; always guessing the measured median gives 15%), too strong in 21 of 26, with the right sign in 48 of 62 changes over 0.1 eV. Whether the flat cluster of six is the lower gave the observed wetting in 50 of 59 pairs, and wrongly said 'wets' in 9 and 'does not wet' in 0, while guessing that metals alone are wetted gets 50. No nitride, silica or passivated face was among these. The search can miss a form's lowest cluster, and the slab, its mesh or a sheet's cell can be too small. A search of twice the effort from another seed, on 25 random pairs whose surface mostly stays intact, ended over 0.1 eV lower for 8 of 129 structures and as much higher for 1 (by at most 1.2 eV, or 11% of that one's binding against free atoms). It found 6 forms that the first hadn't, and missed 3. With a denser mesh (and a metal one layer thicker) or a wider sheet, the binding per atom of 12 clusters of four against free atoms moved by at most 0.09 eV (2%). Heaped less flat moved by at most 0.11 eV (10% of its mean size), but for one case whose new search missed the lowest heap, by 2.0 eV."], "members": [{"member": "2 atoms", "note": "Its own record lists doubts.", "r²SCAN+rVV10": 2.29, "RPBE": 2.57, "PBEsol": 2.73}, {"member": "3 atoms", "note": "Its own record lists doubts.", "r²SCAN+rVV10": 1.86, "RPBE": 2.02, "PBEsol": 2.12}, {"member": "4 atoms", "note": "Its own record lists doubts.", "r²SCAN+rVV10": 2.72, "RPBE": 2.83, "PBEsol": 3.04}, {"member": "5 atoms", "note": "Its own record lists doubts.", "r²SCAN+rVV10": 1.37, "RPBE": 1.59, "PBEsol": 1.58}, {"member": "6 atoms", "note": "Its own record lists doubts.", "r²SCAN+rVV10": 2.62, "RPBE": 2.54, "PBEsol": 2.91}], "agreement": {"margin": 0.05, "all methods": {"on_each_member's_sign": {"agree": 5, "disagree": 0}, "on_each_pair's_order": {"agree": 9, "disagree": 0, "too_close_to_tell": 1}}, "RPBE against r²SCAN+rVV10": {"on_each_member's_sign": {"agree": 5, "disagree": 0}, "on_each_pair's_order": {"agree": 9, "disagree": 0, "too_close_to_tell": 1}, "mean_difference": 0.138, "mean_absolute_difference_as_percent_of_the_mean_size": 7.8, "mean_absolute_difference_in_changes_between_members_as_percent_of_their_mean_size": 24.0}, "PBEsol against r²SCAN+rVV10": {"on_each_member's_sign": {"agree": 5, "disagree": 0}, "on_each_pair's_order": {"agree": 10, "disagree": 0}, "mean_difference": 0.304, "mean_absolute_difference_as_percent_of_the_mean_size": 14.0, "mean_absolute_difference_in_changes_between_members_as_percent_of_their_mean_size": 15.0}}}, {"quantity": "energy per atom over the bulk metal, in eV", "methods_and_checks": ["Slab DFT in our DFT code, on the lowest flat and heaped clusters that a search with learned potentials and DFT found. Each semilocal method relaxed those, and any hybrid's or VASP's values are single points. A positive binding is a gain. One that breaks or much stretches a bond of the slab counts as reacted, and is used only where no other was found, or where most clusters react. A cluster is heaped if an atom sits on top of others, or stands over 1.2 Å above one and clearly further from the slab, so an upright one counts. Any other is called flat, and can be tilted, puckered or even three-dimensional. Either may be a saddle. This method missed our own marks against measurements. In r²SCAN+rVV10, dimers' binding on metals had a median error of 47% (0.09 eV; always guessing the measured median gives 34%), too strong in 6 of 14, with the right sign in 10 of 11 changes over 0.1 eV. Lone atoms' binding, nearly all on metals, had a median error of 26% (0.53 eV; always guessing the measured median gives 15%), too strong in 21 of 26, with the right sign in 48 of 62 changes over 0.1 eV. Whether the flat cluster of six is the lower gave the observed wetting in 50 of 59 pairs, and wrongly said 'wets' in 9 and 'does not wet' in 0, while guessing that metals alone are wetted gets 50. No nitride, silica or passivated face was among these. The search can miss a form's lowest cluster, and the slab, its mesh or a sheet's cell can be too small. A search of twice the effort from another seed, on 25 random pairs whose surface mostly stays intact, ended over 0.1 eV lower for 8 of 129 structures and as much higher for 1 (by at most 1.2 eV, or 11% of that one's binding against free atoms). It found 6 forms that the first hadn't, and missed 3. With a denser mesh (and a metal one layer thicker) or a wider sheet, the binding per atom of 12 clusters of four against free atoms moved by at most 0.09 eV (2%). Heaped less flat moved by at most 0.11 eV (10% of its mean size), but for one case whose new search missed the lowest heap, by 2.0 eV."], "members": [{"member": "2 atoms", "note": "Its own record lists doubts.", "r²SCAN+rVV10": 1.89, "RPBE": 1.87, "PBEsol": 1.94}, {"member": "3 atoms", "note": "Its own record lists doubts.", "r²SCAN+rVV10": 1.65, "RPBE": 1.63, "PBEsol": 1.69}, {"member": "4 atoms", "note": "Its own record lists doubts.", "r²SCAN+rVV10": 1.32, "RPBE": 1.31, "PBEsol": 1.33}, {"member": "5 atoms", "note": "Its own record lists doubts.", "r²SCAN+rVV10": 1.39, "RPBE": 1.36, "PBEsol": 1.41}, {"member": "6 atoms", "note": "Its own record lists doubts.", "r²SCAN+rVV10": 1.23, "RPBE": 1.24, "PBEsol": 1.24}], "agreement": {"margin": 0.04, "all methods": {"on_each_member's_sign": {"agree": 5, "disagree": 0}, "on_each_pair's_order": {"agree": 10, "disagree": 0}}, "RPBE against r²SCAN+rVV10": {"on_each_member's_sign": {"agree": 5, "disagree": 0}, "on_each_pair's_order": {"agree": 10, "disagree": 0}, "mean_difference": -0.014, "mean_absolute_difference_as_percent_of_the_mean_size": 1.2, "mean_absolute_difference_in_changes_between_members_as_percent_of_their_mean_size": 5.5}, "PBEsol against r²SCAN+rVV10": {"on_each_member's_sign": {"agree": 5, "disagree": 0}, "on_each_pair's_order": {"agree": 10, "disagree": 0}, "mean_difference": 0.026, "mean_absolute_difference_as_percent_of_the_mean_size": 1.7, "mean_absolute_difference_in_changes_between_members_as_percent_of_their_mean_size": 6.7}}}, {"quantity": "heaped less flat, for the whole cluster (positive if flat is lower), in eV", "methods_and_checks": ["Slab DFT in our DFT code, on the lowest flat and heaped clusters that a search with learned potentials and DFT found. Each semilocal method relaxed those, and any hybrid's or VASP's values are single points. A positive binding is a gain. One that breaks or much stretches a bond of the slab counts as reacted, and is used only where no other was found, or where most clusters react. A cluster is heaped if an atom sits on top of others, or stands over 1.2 Å above one and clearly further from the slab, so an upright one counts. Any other is called flat, and can be tilted, puckered or even three-dimensional. Either may be a saddle. This method missed our own marks against measurements. In r²SCAN+rVV10, dimers' binding on metals had a median error of 47% (0.09 eV; always guessing the measured median gives 34%), too strong in 6 of 14, with the right sign in 10 of 11 changes over 0.1 eV. Lone atoms' binding, nearly all on metals, had a median error of 26% (0.53 eV; always guessing the measured median gives 15%), too strong in 21 of 26, with the right sign in 48 of 62 changes over 0.1 eV. Whether the flat cluster of six is the lower gave the observed wetting in 50 of 59 pairs, and wrongly said 'wets' in 9 and 'does not wet' in 0, while guessing that metals alone are wetted gets 50. No nitride, silica or passivated face was among these. The search can miss a form's lowest cluster, and the slab, its mesh or a sheet's cell can be too small. A search of twice the effort from another seed, on 25 random pairs whose surface mostly stays intact, ended over 0.1 eV lower for 8 of 129 structures and as much higher for 1 (by at most 1.2 eV, or 11% of that one's binding against free atoms). It found 6 forms that the first hadn't, and missed 3. With a denser mesh (and a metal one layer thicker) or a wider sheet, the binding per atom of 12 clusters of four against free atoms moved by at most 0.09 eV (2%). Heaped less flat moved by at most 0.11 eV (10% of its mean size), but for one case whose new search missed the lowest heap, by 2.0 eV."], "members": [{"member": "3 atoms", "note": "Its own record lists doubts.", "r²SCAN+rVV10": 2.03, "RPBE": 1.75, "PBEsol": 2.0}, {"member": "4 atoms", "note": "Its own record lists doubts.", "r²SCAN+rVV10": 1.83, "RPBE": 1.49, "PBEsol": 1.85}, {"member": "5 atoms", "note": "Its own record lists doubts.", "r²SCAN+rVV10": 0.21, "RPBE": -0.14, "PBEsol": 0.2}, {"member": "6 atoms", "note": "Its own record lists doubts.", "r²SCAN+rVV10": 1.14, "RPBE": 0.83, "PBEsol": 1.18}], "agreement": {"margin": 0.05, "all methods": {"on_each_member's_sign": {"agree": 3, "disagree": 1}, "on_each_pair's_order": {"agree": 6, "disagree": 0}}, "RPBE against r²SCAN+rVV10": {"on_each_member's_sign": {"agree": 3, "disagree": 1}, "on_each_pair's_order": {"agree": 6, "disagree": 0}, "mean_difference": -0.32, "mean_absolute_difference_as_percent_of_the_mean_size": 24.6, "mean_absolute_difference_in_changes_between_members_as_percent_of_their_mean_size": 3.9}, "PBEsol against r²SCAN+rVV10": {"on_each_member's_sign": {"agree": 4, "disagree": 0}, "on_each_pair's_order": {"agree": 6, "disagree": 0}, "mean_difference": 0.005, "mean_absolute_difference_as_percent_of_the_mean_size": 1.9, "mean_absolute_difference_in_changes_between_members_as_percent_of_their_mean_size": 3.9}}}]}